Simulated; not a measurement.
{"formula": "Fr2AgAlCl6", "space_group": "Fm-3m", "property": "effective masses", "method": {"name": "r²SCAN+rVV10 without spin–orbit coupling or phonons, as the bare bands' conductivity masses, averaged over each edge's carriers at 300 K", "program": "The DFT code and BoltzTraP2 26.3.1", "known_error": "In our tests against HSE06 with spin–orbit coupling, r²SCAN's mean masses were 8% off for the electrons of 12 semiconductors and 13% off for the holes of nine, which were mostly too light."}, "notes": ["The distance to the next band is the least at one k-point, among the states within 0.1 eV of the edge.", "Spin–orbit coupling on its heavy atoms can change the masses markedly.", "Spin–orbit coupling splits a degenerate valence top, and in our tests on nine cubic crystals made the holes' density-of-states mass 1.8 times lighter.", "The remaining notes are on the crystal's structure and ground state.", "Nearly all the compounds of Fr from which the hull is built are copies of like elements' compounds, so a missing competing phase is likelier than usual.", "r²SCAN+rVV10 puts Cu's and Ag's filled d levels too high, so such a compound's gap is typically 1 to 2 eV too narrow, and can close."], "structure": {"cell": {"a": 10.221}, "sites": [["Fr", "8c", 0.25, 0.25, 0.25], ["Ag", "4a", 0, 0, 0], ["Al", "4b", 0.5, 0.5, 0.5], ["Cl", "24e", 0.27, 0, 0]], "relaxed_in": "r²SCAN+rVV10", "starting_structure": "a guess, made by putting other elements into another crystal's structure, with its cell estimated from like compounds, by learned potentials and a fit to DFT's volumes"}, "values": {"electron_mass_mₑ": 0.34, "electron_density_of_states_mass_mₑ": 0.34, "effective_density_of_conduction_states_at_300_K_per_cm3": 4.9e+18, "conduction_bottom_at": "Γ", "distance_to_the_next_conduction_band_eV": 3.35, "hole_mass_mₑ": 1.9, "hole_density_of_states_mass_mₑ": 8.6, "effective_density_of_valence_states_at_300_K_per_cm3": 6.4e+20, "valence_top_at": "Γ", "distance_to_the_next_valence_band_eV": 0.0}, "ground_state": {"method": "r²SCAN+rVV10", "program": "dft", "energy_above_hull_meV_per_atom": 12, "magnetic_order": "none"}, "notes_on_the_results": {"notes": ["Two bands meet at the valence top, to within 5 meV."]}, "run_times": {"this_property": ["r²SCAN+rVV10 single point with band energies, 2 runs (10 atoms, 4×4×4 k-mesh): 22 s (bands at 1 k-point) and 32 s (bands at 16 k-points) on 4 vCPUs (Intel Xeon).", "r²SCAN+rVV10 single point with band energies, 5 runs (10 atoms, 4×4×4 k-mesh): from 7 s (bands at 59 k-points) to 36 s (bands at 320 k-points) on 16 vCPUs, summing to 71 s.", "BoltzTraP2, band interpolation and Boltzmann transport (10 atoms, 6 bands, 294 irreducible k-points): 8 s on 4 vCPUs (AMD EPYC).", "Together these used 23 vCPU-minutes."]}}